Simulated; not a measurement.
{"material": "Fm-3m PbS(111) on P2₁/c NdCuS₂(001)", "family": "junctions of semiconductors and insulators", "design": {"substrate": "NdCuS2", "film": "PbS", "fit": 1}, "method": "One abrupt interface between two stoichiometric slabs in vacuum, at 0 K, with the film strained to the substrate. Indices are on the axes of each space group's standard setting. Each crystal was relaxed beforehand in r²SCAN+rVV10 in VASP. The learned potential PET-MAD ranked its faces and endings, and with D3 chose the arrangement, and but for magnetic metals and some other magnets set the film's thinning and inner displacements and each slab's far face, which DFT holds as they are. r²SCAN+rVV10 in our DFT code (PAW, 480 eV, dipole correction) relaxed up to 6 Å on each side of the interface, and the same atoms of each slab alone, for up to three pairs of endings. The values are those of the pair with the highest work of separation less the cost of its two cuts, which is the potential's less what the bare slabs gain in DFT. Band edges are those of the unstrained bulk crystals in HSE06, plus any spin–orbit shift, lined up by the atoms' potentials in each slab's middle, and followed to the interface along any field there. The spin–orbit shifts of PbS are HSE06's own, on that build. They're how far the whole zone's edges move, against the mean potential, when the coupling is turned on. The spin–orbit shifts of NdCuS₂ are from r²SCAN in VASP.", "check_against_measurements": {"summary": "The valence offsets were compared with published measurements on 103 pairs, whatever face was measured, and the conduction offsets on 40, many of them derived from measured gaps. They were 0.91 and 0.93 eV off (root mean square). Half of the valence offsets were within 0.38 eV, but 19 missed by over 1 eV, and the worst by 3.9 eV. Sorted afterwards, those with a face that is said to be made neutral by a partly filled plane, or with a warning of a field, did no better than predicting no change, and those with a gap of over 6 eV were about 1.2 eV off. The work and the dipole are unchecked. About a fifth of the library was added after this comparison: most of its magnets, ordered alloys and semimetals, every crystal of over 24 atoms, and those with Pr, Nd or a noble gas.", "properties": {"valence offset": {"bar": "missed, with a mean error in a change of 0.92 eV, against a bar of 0.35 and 1.76 for predicting no change", "least_change_taken_as_resolved": "0.95 eV"}, "conduction offset": {"bar": "missed, with a mean error in a change of 0.70 eV, against a bar of 0.35 and 1.42 for predicting no change", "least_change_taken_as_resolved": "0.95 eV"}}}, "known_limit": "Our DFT code often warns that a k-mesh, which is shifted off Γ, lacks the crystal's symmetry. For 107 bulk crystals with that warning, the HSE06 gaps were within 0.1 eV of VASP's. Its effect on the slabs is untested.", "warnings": ["The 4f electrons of Nd are held in the core, as for a trivalent atom, by pslibrary's PAW files with an added f projector that was set by agreement with VASP.", "In real NdCuS₂, 4f levels can lie inside this gap, which may then be narrower, and neither code has them.", "Nothing tests how far the two crystals would react in time, or whether this interface could be grown. Other faces, endings or oxygen contents can give very different values."], "caution": "Some of these results are doubtful; see the notes after them.", "substrate": {"formula": "NdCuS2", "space_group": "P2_1/c", "lattice_lengths_A": [6.496, 7.172, 6.826], "face": "(001)", "cells_in_the_ending": 1, "outer_planes_before_relaxing": "S, Cu at 0.4 Å, NdS at 1.4 Å, NdS at 1.9 Å (the cut goes through a plane of S₂, and leaves it partly filled, with S)", "on_the_relaxed_bare_face": "each element's outermost atom lies at a depth of 0.0 Å for S, 1.3 Å for Nd and 1.3 Å for Cu", "hse06_gap_eV": 2.07, "r2scan_rvv10_gap_without_spin_orbit_coupling_eV": 1.39, "spin_orbit_coupling_included": true, "bare_ionisation_energy_eV": 5.77, "bare_electron_affinity_eV": 3.7}, "film": {"formula": "PbS", "space_group": "Fm-3m", "lattice_lengths_A": [5.944, 5.944, 5.944], "face": "(111)", "cells_in_the_ending": 2, "outer_planes_before_relaxing": "Pb, S₂ at 1.7 Å", "on_the_relaxed_bare_face": "each element's outermost atom lies at a depth of 0.0 Å for Pb and 1.3 Å for S", "note": "The lattice lengths are the unstrained crystal's, and the bare levels the strained film's.", "hse06_gap_eV": 0.3, "r2scan_rvv10_gap_without_spin_orbit_coupling_eV": 0.59, "spin_orbit_coupling_included": true, "bare_ionisation_energy_eV": 4.0, "bare_electron_affinity_eV": 3.69}, "fit": "6 cells of PbS(111) on 2 of NdCuS₂(001), with [1-21] along [010], in 93.2 Å² and 196 atoms; the film is strained by +3.0% and −1.5% in the plane and −0.8% along its normal", "values": {"valence_offset_eV": 1.16, "conduction_offset_eV": -0.61, "work_of_separation_J_per_m2": 0.5, "shortest_distance_across_A": 2.76, "interface_dipole_eV": -0.61, "alignment": "straddling (type I), with the lower conduction edge in PbS and the higher valence edge in PbS"}, "standard_errors": {}, "definitions": {"valence_offset_eV": "The film's valence edge less the substrate's.", "conduction_offset_eV": "The film's conduction edge less the substrate's.", "work_of_separation_J_per_m2": "The energy to part the interface into two relaxed slabs, with the film still strained.", "shortest_distance_across_A": "The shortest distance between an atom of the substrate and one of the film.", "interface_dipole_eV": "How far joining raises the film's levels against the substrate's, from where a common vacuum level puts them."}, "search": ["the learned potential PET-MAD, with D3's dispersion, relaxed 32 placings, and has a work of separation of 0.52 J/m² for this one", "NdCuS₂ ends, before relaxing and in one cell of its face, in S, Cu at 0.4 Å, NdS at 1.4 Å, NdS at 1.9 Å (the cut goes through a plane of S₂, and leaves it partly filled, with S)", "PbS(111) is made neutral by a partly filled outer plane, and ends, before relaxing and in 2 cells of its face, in Pb, S₂ at 1.7 Å", "the potential has no spin, and was given La in place of Nd"], "other_endings": [], "bonding": "shortest distance across 2.76 Å (Pb–S, the film's atom first); contacts within 1.17 times their covalent radii and 0.7 Å of both atoms' shortest: Pb–S 2.1 per nm² at 2.76–2.80 Å, S–Nd 2.1 per nm² at 2.85–2.88 Å, Pb–Cu 1.1 per nm² at 3.20 Å, Pb–Nd 1.1 per nm² at 3.64 Å", "structure": {"cell_A": [[0.0, 7.172, 0.0], [-12.991, 0.0, 0.0], [0.0, 0.0, 64.0]], "symbols": "S Cu Nd S S Nd Cu S S Cu Nd S S Nd Cu S S Cu Nd S S Nd Cu S S Cu Nd S S Nd Cu S S Cu Nd S S Nd Cu S S Cu Nd S S Nd Cu S S Cu Nd S S Nd Cu S S Cu Nd S S Nd Cu S S Cu Nd S S Nd Cu S S Cu Nd S S Nd Cu S S Cu Nd S S Nd Cu S S Cu Nd S S Nd Cu S S Cu Nd S S Nd Cu S S Cu Nd S S Nd Cu S Pb S S Pb Pb S S Pb Pb S S Pb Pb S S Pb Pb S S Pb Pb S S Pb Pb S S Pb Pb S S Pb Pb S S Pb Pb S S Pb Pb S S Pb Pb S S Pb Pb S S Pb Pb S S Pb Pb S S Pb Pb S S Pb Pb S S Pb Pb S S Pb Pb S S Pb Pb S S Pb Pb S S Pb", "substrate_atoms": 112, "positions_from_the_learned_potential_A": [[-3.89, 5.08, 7.61], [-5.52, 4.68, 9.17], [-4.56, 0.26, 8.95], [-0.68, 6.42, 9.23], [-6.24, 2.6, 9.4], [-2.19, 4.09, 9.6], [-0.87, 1.14, 10.74], [-3.09, 1.67, 10.9], [-4.25, 5.56, 11.06], [-6.51, 6.02, 11.45], [-5.11, 3.18, 12.39], [-1.22, 4.41, 12.61], [-0.13, 0.83, 12.96], [-2.72, 6.82, 13.11], [-1.36, 2.46, 14.09], [-3.59, 1.97, 14.48], [-4.71, 5.2, 14.49], [-0.43, 4.71, 14.88], [-5.58, 0.37, 15.82], [-1.68, 6.35, 16.0], [-0.59, 2.76, 16.35], [-3.19, 3.96, 16.53], [-1.83, 1.12, 17.47], [-4.06, 1.62, 17.86], [-5.18, 5.56, 17.87], [-0.9, 6.05, 18.26], [-6.05, 3.22, 19.2], [-2.15, 4.41, 19.38], [-1.06, 0.83, 19.73], [-3.66, 6.8, 19.91], [-2.3, 2.46, 20.85], [-4.53, 1.97, 21.24], [-5.65, 5.2, 21.25], [-1.37, 4.71, 21.64], [-0.02, 0.37, 22.58], [-2.62, 6.35, 22.76], [-1.53, 2.76, 23.11], [-4.13, 3.96, 23.29], [-2.77, 1.12, 24.23], [-5.0, 1.62, 24.62], [-6.12, 5.56, 24.63], [-1.84, 6.05, 25.02], [-0.49, 3.23, 25.99], [-3.08, 4.41, 26.15], [-2.0, 0.83, 26.49], [-4.62, 6.78, 26.73], [-3.21, 2.45, 27.65], [-5.44, 2.0, 28.1], [-0.07, 5.22, 28.21], [-2.26, 4.66, 28.36], [-1.04, 0.48, 29.34], [-3.5, 6.2, 29.5], [-2.5, 2.83, 29.91], [-5.05, 3.93, 30.43], [-4.14, 1.12, 29.95], [-5.78, 1.38, 31.49], [-10.39, 5.08, 7.61], [-12.02, 4.68, 9.17], [-11.06, 0.26, 8.95], [-7.17, 6.42, 9.23], [-12.74, 2.6, 9.4], [-8.69, 4.09, 9.6], [-7.37, 1.14, 10.74], [-9.59, 1.67, 10.9], [-10.75, 5.56, 11.06], [-0.01, 6.02, 11.45], [-11.61, 3.18, 12.39], [-7.72, 4.41, 12.61], [-6.62, 0.83, 12.96], [-9.22, 6.82, 13.11], [-7.86, 2.46, 14.09], [-10.08, 1.97, 14.48], [-11.2, 5.2, 14.49], [-6.93, 4.71, 14.88], [-12.07, 0.37, 15.82], [-8.18, 6.35, 16.0], [-7.08, 2.76, 16.35], [-9.68, 3.96, 16.53], [-8.33, 1.12, 17.47], [-10.55, 1.62, 17.86], [-11.67, 5.56, 17.87], [-7.4, 6.05, 18.26], [-12.54, 3.22, 19.2], [-8.65, 4.41, 19.38], [-7.55, 0.83, 19.73], [-10.15, 6.8, 19.91], [-8.8, 2.46, 20.85], [-11.02, 1.97, 21.24], [-12.14, 5.2, 21.25], [-7.87, 4.71, 21.64], [-6.52, 0.37, 22.58], [-9.12, 6.35, 22.76], [-8.02, 2.76, 23.11], [-10.62, 3.96, 23.29], [-9.27, 1.12, 24.23], [-11.49, 1.62, 24.62], [-12.61, 5.56, 24.63], [-8.34, 6.05, 25.02], [-6.95, 3.25, 26.04], [-9.55, 4.42, 26.17], [-8.47, 0.84, 26.5], [-11.08, 6.77, 26.72], [-9.69, 2.46, 27.68], [-11.95, 2.01, 28.05], [-6.58, 5.23, 28.33], [-8.79, 4.68, 28.42], [-7.58, 0.54, 29.4], [-10.01, 6.23, 29.62], [-9.09, 2.85, 29.96], [-11.72, 3.95, 30.38], [-10.74, 1.17, 29.86], [-12.4, 1.42, 31.47], [-2.58, 3.3, 56.39], [-0.42, 4.46, 55.08], [-2.59, 1.16, 54.91], [-0.42, 2.15, 53.29], [-2.58, 5.77, 53.25], [-2.58, 3.44, 51.52], [-0.42, 6.87, 51.6], [-2.58, 0.92, 49.85], [-0.42, 4.5, 49.85], [-0.42, 2.11, 48.15], [-2.58, 5.7, 48.15], [-0.42, 6.89, 46.45], [-2.58, 3.31, 46.45], [-2.58, 0.92, 44.74], [-0.42, 4.5, 44.74], [-2.58, 5.7, 43.04], [-0.42, 2.11, 43.04], [-0.42, 6.89, 41.34], [-2.58, 3.31, 41.34], [-0.42, 4.5, 39.64], [-2.58, 0.92, 39.64], [-2.59, 5.61, 38.05], [-0.62, 2.06, 37.8], [-2.65, 3.21, 36.3], [-0.43, 6.97, 36.23], [-12.71, 5.11, 32.87], [-2.57, 0.85, 34.7], [-2.41, 6.58, 32.51], [-6.91, 3.3, 56.39], [-4.75, 4.46, 55.08], [-6.92, 1.16, 54.91], [-4.75, 2.15, 53.29], [-6.91, 5.77, 53.25], [-6.91, 3.44, 51.52], [-4.75, 6.87, 51.6], [-6.91, 0.92, 49.85], [-4.75, 4.5, 49.85], [-4.75, 2.11, 48.15], [-6.91, 5.7, 48.15], [-4.75, 6.89, 46.45], [-6.91, 3.31, 46.45], [-6.91, 0.92, 44.74], [-4.75, 4.5, 44.74], [-6.91, 5.7, 43.04], [-4.75, 2.11, 43.04], [-4.75, 6.89, 41.34], [-6.91, 3.31, 41.34], [-4.75, 4.5, 39.64], [-6.91, 0.92, 39.64], [-6.89, 5.61, 38.03], [-4.63, 2.0, 37.77], [-7.23, 3.33, 36.14], [-4.71, 6.85, 36.15], [-4.54, 5.02, 33.14], [-6.94, 0.73, 34.81], [-6.88, 6.36, 32.77], [-11.24, 3.3, 56.39], [-9.08, 4.46, 55.08], [-11.25, 1.16, 54.91], [-9.08, 2.15, 53.29], [-11.24, 5.77, 53.25], [-11.24, 3.44, 51.52], [-9.08, 6.87, 51.6], [-11.24, 0.92, 49.85], [-9.08, 4.5, 49.85], [-9.08, 2.11, 48.15], [-11.24, 5.7, 48.15], [-9.08, 6.89, 46.45], [-11.24, 3.31, 46.45], [-11.24, 0.92, 44.74], [-9.08, 4.5, 44.74], [-11.24, 5.7, 43.04], [-9.08, 2.11, 43.04], [-9.08, 6.89, 41.34], [-11.24, 3.31, 41.34], [-9.08, 4.5, 39.64], [-11.24, 0.92, 39.64], [-11.28, 5.66, 38.07], [-8.92, 2.16, 37.97], [-11.54, 3.79, 35.32], [-9.09, 6.85, 36.38], [-9.12, 4.56, 34.52], [-11.24, 1.09, 35.05], [-10.69, 6.95, 32.8]], "relaxed_positions_A": [[-3.89, 5.08, 7.61], [-5.52, 4.68, 9.17], [-4.56, 0.26, 8.95], [-0.68, 6.42, 9.23], [-6.24, 2.6, 9.4], [-2.19, 4.09, 9.6], [-0.87, 1.14, 10.74], [-3.09, 1.67, 10.9], [-4.25, 5.56, 11.06], [-6.51, 6.02, 11.45], [-5.11, 3.18, 12.39], [-1.22, 4.41, 12.61], [-0.13, 0.83, 12.96], [-2.72, 6.82, 13.11], [-1.36, 2.46, 14.09], [-3.59, 1.97, 14.48], [-4.71, 5.2, 14.49], [-0.43, 4.71, 14.88], [-5.58, 0.37, 15.82], [-1.68, 6.35, 16.0], [-0.59, 2.76, 16.35], [-3.19, 3.96, 16.53], [-1.83, 1.12, 17.47], [-4.06, 1.62, 17.86], [-5.18, 5.56, 17.87], [-0.9, 6.05, 18.26], [-6.05, 3.22, 19.2], [-2.15, 4.41, 19.38], [-1.06, 0.83, 19.73], [-3.66, 6.8, 19.91], [-2.3, 2.46, 20.85], [-4.53, 1.97, 21.24], [-5.65, 5.2, 21.25], [-1.37, 4.71, 21.64], [-0.02, 0.37, 22.58], [-2.62, 6.35, 22.76], [-1.53, 2.76, 23.11], [-4.13, 3.96, 23.29], [-2.77, 1.12, 24.23], [-5.0, 1.62, 24.62], [-6.12, 5.56, 24.63], [-1.84, 6.05, 25.02], [-0.5, 3.23, 25.94], [-3.09, 4.41, 26.09], [-2.01, 0.83, 26.46], [-4.61, 6.78, 26.71], [-3.21, 2.43, 27.65], [-5.46, 2.01, 28.0], [-0.04, 5.23, 28.16], [-2.23, 4.64, 28.32], [-1.04, 0.49, 29.24], [-3.48, 6.2, 29.4], [-2.49, 2.82, 29.86], [-5.02, 3.91, 30.3], [-4.07, 1.09, 29.98], [-5.83, 1.39, 31.35], [-10.39, 5.08, 7.61], [-12.02, 4.68, 9.17], [-11.06, 0.26, 8.95], [-7.17, 6.42, 9.23], [-12.74, 2.6, 9.4], [-8.69, 4.09, 9.6], [-7.37, 1.14, 10.74], [-9.59, 1.67, 10.9], [-10.75, 5.56, 11.06], [-0.01, 6.02, 11.45], [-11.61, 3.18, 12.39], [-7.72, 4.41, 12.61], [-6.62, 0.83, 12.96], [-9.22, 6.82, 13.11], [-7.86, 2.46, 14.09], [-10.08, 1.97, 14.48], [-11.2, 5.2, 14.49], [-6.93, 4.71, 14.88], [-12.07, 0.37, 15.82], [-8.18, 6.35, 16.0], [-7.08, 2.76, 16.35], [-9.68, 3.96, 16.53], [-8.33, 1.12, 17.47], [-10.55, 1.62, 17.86], [-11.67, 5.56, 17.87], [-7.4, 6.05, 18.26], [-12.54, 3.22, 19.2], [-8.65, 4.41, 19.38], [-7.55, 0.83, 19.73], [-10.15, 6.8, 19.91], [-8.8, 2.46, 20.85], [-11.02, 1.97, 21.24], [-12.14, 5.2, 21.25], [-7.87, 4.71, 21.64], [-6.52, 0.37, 22.58], [-9.12, 6.35, 22.76], [-8.02, 2.76, 23.11], [-10.62, 3.96, 23.29], [-9.27, 1.12, 24.23], [-11.49, 1.62, 24.62], [-12.61, 5.56, 24.63], [-8.34, 6.05, 25.02], [-6.97, 3.26, 25.99], [-9.56, 4.41, 26.11], [-8.48, 0.84, 26.48], [-11.07, 6.77, 26.71], [-9.7, 2.45, 27.65], [-11.98, 2.0, 27.97], [-6.55, 5.25, 28.26], [-8.75, 4.66, 28.37], [-7.58, 0.56, 29.27], [-9.98, 6.19, 29.54], [-9.1, 2.84, 29.9], [-11.7, 3.91, 30.27], [-10.71, 1.11, 29.82], [-12.42, 1.4, 31.35], [-2.57, 3.28, 56.3], [-0.41, 4.44, 55.0], [-2.58, 1.14, 54.82], [-0.42, 2.13, 53.21], [-2.58, 5.75, 53.17], [-2.58, 3.42, 51.44], [-0.41, 6.85, 51.52], [-2.58, 0.89, 49.77], [-0.41, 4.48, 49.77], [-0.41, 2.09, 48.06], [-2.58, 5.68, 48.06], [-0.41, 6.87, 46.36], [-2.58, 3.29, 46.36], [-2.58, 0.89, 44.66], [-0.41, 4.48, 44.66], [-2.58, 5.68, 42.96], [-0.41, 2.09, 42.96], [-0.41, 6.87, 41.25], [-2.58, 3.29, 41.25], [-0.41, 4.48, 39.55], [-2.58, 0.89, 39.55], [-2.58, 5.57, 37.96], [-0.6, 2.03, 37.72], [-2.63, 3.21, 36.24], [-0.41, 6.95, 36.15], [-12.64, 5.07, 32.7], [-2.57, 0.81, 34.6], [-2.38, 6.54, 32.44], [-6.91, 3.28, 56.3], [-4.74, 4.44, 55.0], [-6.91, 1.14, 54.82], [-4.75, 2.13, 53.21], [-6.91, 5.75, 53.17], [-6.91, 3.42, 51.44], [-4.74, 6.85, 51.52], [-6.91, 0.89, 49.77], [-4.74, 4.48, 49.77], [-4.74, 2.09, 48.06], [-6.91, 5.68, 48.06], [-4.74, 6.87, 46.36], [-6.91, 3.29, 46.36], [-6.91, 0.89, 44.66], [-4.74, 4.48, 44.66], [-6.91, 5.68, 42.96], [-4.74, 2.09, 42.96], [-4.74, 6.87, 41.25], [-6.91, 3.29, 41.25], [-4.74, 4.48, 39.55], [-6.91, 0.89, 39.55], [-6.88, 5.6, 37.94], [-4.63, 1.98, 37.66], [-7.23, 3.34, 36.07], [-4.7, 6.83, 36.07], [-4.58, 4.98, 32.93], [-6.94, 0.71, 34.73], [-6.92, 6.35, 32.67], [-11.24, 3.28, 56.3], [-9.07, 4.44, 55.0], [-11.24, 1.14, 54.82], [-9.08, 2.13, 53.21], [-11.24, 5.75, 53.17], [-11.24, 3.42, 51.44], [-9.07, 6.85, 51.52], [-11.24, 0.89, 49.77], [-9.08, 4.48, 49.77], [-9.08, 2.09, 48.06], [-11.24, 5.68, 48.06], [-9.08, 6.87, 46.36], [-11.24, 3.29, 46.36], [-11.24, 0.89, 44.66], [-9.08, 4.48, 44.66], [-11.24, 5.68, 42.96], [-9.08, 2.09, 42.96], [-9.08, 6.87, 41.25], [-11.24, 3.29, 41.25], [-9.08, 4.48, 39.55], [-11.24, 0.89, 39.55], [-11.29, 5.62, 37.98], [-8.91, 2.14, 37.86], [-11.58, 3.8, 35.21], [-9.1, 6.85, 36.3], [-9.15, 4.55, 34.43], [-11.24, 1.1, 34.98], [-10.66, 6.95, 32.72]], "largest_force_eV_per_A": 0.077}, "notes_on_the_results": {"warnings": ["NdCuS₂'s bare levels, and so the dipole, are those of its partly filled plane, and may be far from a real surface's. So may the line-up, where the crystals hardly bond.", "PbS's bare levels, and so the dipole, are those of its partly filled plane, and may be far from a real surface's. So may the line-up, where the crystals hardly bond.", "Spin–orbit coupling may close or invert PbS's gap, so its edges may be out by a few tenths of an eV.", "The joined cell has rearranged, moving an atom of Cu in NdCuS₂ by 1.3 Å and an atom of S in PbS by 2.0 Å, and another search could end elsewhere.", "The comparison with measurements had no search of the whole zone, and took every spin–orbit shift from r²SCAN, so it doesn't test how the edges of PbS are found here."]}, "run_times": ["structure search with the learned potential PET-MAD and D3 (196 atoms): 287 s on 16 vCPUs (Intel Xeon).", "r²SCAN+rVV10 potentials and edges of a bulk crystal in our DFT code, 2 runs (2 to 16 atoms): 5 to 11 s each on 16 vCPUs (AMD EPYC, Intel Xeon).", "HSE06 band edges of a bulk crystal in our DFT code (16 atoms): 49 s on 16 vCPUs (Intel Xeon).", "HSE06 band edges of a bulk crystal in our DFT code (2 atoms): 8 s on 16 vCPUs (AMD EPYC).", "r²SCAN+rVV10 relaxation of a slab in our DFT code, 3 runs (84 to 196 atoms): 50 to 626 s each on 16 vCPUs (AMD EPYC, Intel Xeon).", "r²SCAN+rVV10 single point of a slab in our DFT code, 3 runs (84 to 196 atoms): 56 to 441 s each on 16 vCPUs (AMD EPYC, Intel Xeon).", "HSE06 band edges of NdCuS₂, at listed points and over the zone, in our DFT code (16 atoms): 18 s on 16 vCPUs (AMD EPYC).", "HSE06 band edges of PbS, at listed points and over the zone, in our DFT code (2 atoms): 9 s on 16 vCPUs (AMD EPYC).", "HSE06 band edges of PbS over the zone, without and with spin–orbit coupling, each started from r²SCAN, in our DFT code (2 atoms): 54 s on 16 vCPUs (Intel Xeon)."]}